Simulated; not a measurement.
{"material": "Fm-3m Co(100) on Pa-3 FeS₂(100)", "family": "metals on semiconductors and insulators", "design": {"substrate": "FeS2", "film": "Co Fm-3m", "fit": 1}, "method": "One abrupt interface between two stoichiometric slabs in vacuum, at 0 K, with the film strained to the substrate. Indices are on the axes of each space group's standard setting. Each crystal was relaxed beforehand in r²SCAN+rVV10 in VASP. The learned potential PET-MAD ranked its faces and endings, and with D3 chose the arrangement, and but for magnetic metals and some other magnets set the film's thinning and inner displacements and each slab's far face, which DFT holds as they are. r²SCAN+rVV10 in our DFT code (PAW, 480 eV, dipole correction) relaxed up to 6 Å on each side of the interface, and the same atoms of each slab alone, for up to three pairs of endings. The values are those of the pair with the highest work of separation less the cost of its two cuts, which is the potential's less what the bare slabs gain in DFT. Band edges are those of the unstrained bulk crystals in HSE06, plus any spin–orbit shift from r²SCAN in VASP, lined up by the atoms' potentials in each slab's middle, and followed to the interface along any field there.", "check_against_measurements": {"summary": "The barriers were compared with published measurements on 249 pairs, whatever face was measured and with a pair's two barriers related by its measured gap, and were 0.45 eV off for electrons and 0.53 for holes (root mean square), with the largest misses on wide gaps. Their differences between two substrates under one metal beat predicting none, though for electrons only narrowly without the gaps of over 5 eV, but those between two metals on one substrate didn't: they were 0.44 eV off against 0.38, though 70% of those measured at 0.2 eV or more had the right sign. The works were compared with those of 62 pairs, mostly from liquid drops on ceramics or glass and then raised by 28% (the median by which the solid metals' calculated surface energies exceed their liquids' measured surface tensions), and were 0.76 J/m² too high on average, most of all on nitrides, SiC and diamond, and their differences were worse than predicting none (1.04 against 0.54 J/m²). The dipole is unchecked. Where two metals' barriers were calculated to differ by 0.65 eV or more, the measured difference was typically a third of that, so a ranking of metals is the calculation's, and may not hold in real contacts. The 25 electron barriers that were calculated at 0.6 eV or less, with 1.5 eV or more for holes, were 0.5 eV too low on average. About a fifth of the library was added after this comparison: most of its magnets, ordered alloys and semimetals, every crystal of over 24 atoms, and those with Pr, Nd or a noble gas. Eleven electron barriers with those metals, seven of them Cr's, were then 0.77 eV off, or 0.43 without Cr on BN, which was 2.2 eV too low. Three more were stopped unfinished.", "properties": {"electron barrier": {"bar": "missed, with an error in a change of substrate of 0.63 eV, against a bar of 0.40 and 1.31 for predicting no change", "least_change_taken_as_resolved": "0.65 eV"}, "hole barrier": {"bar": "missed, with an error in a change of substrate of 0.80 eV, against a bar of 0.40 and 1.71 for predicting no change", "least_change_taken_as_resolved": "0.8 eV"}}, "failed": {"a barrier's change between two metals on one substrate": "an error of 0.44 eV, against a bar of 0.40 and 0.38 for predicting no change", "work of separation": "an error in a change of 1.04 J/m², against a bar of 0.45 and 0.54 for predicting no change"}}, "warnings": ["Nothing tests how far the two crystals would react in time, or whether this interface could be grown. Other faces, endings or oxygen contents can give very different values."], "caution": "Some of these results are doubtful; see the notes after them.", "substrate": {"formula": "FeS2", "space_group": "Pa-3", "lattice_lengths_A": [5.389, 5.389, 5.389], "face": "(100)", "cells_in_the_ending": 1, "outer_planes_before_relaxing": "S₂, Fe₂ at 0.6 Å, S₂ at 1.2 Å, S₂ at 2.7 Å", "on_the_relaxed_bare_face": "each element's outermost atom lies at a depth of 0.0 Å for S and 0.7 Å for Fe", "hse06_gap_eV": 2.24, "r2scan_rvv10_gap_without_spin_orbit_coupling_eV": 0.92, "spin_orbit_coupling_included": false, "bare_ionisation_energy_eV": 6.44, "bare_electron_affinity_eV": 4.21}, "film": {"formula": "Co", "space_group": "Fm-3m", "lattice_lengths_A": [3.502, 3.502, 3.502], "face": "(100)", "cells_in_the_ending": 1, "outer_planes_before_relaxing": "Co, Co at 1.8 Å", "note": "The lattice lengths are the unstrained crystal's, and the bare levels the strained film's.", "bare_work_function_eV": 4.56}, "fit": "5 cells of Co(100) on 1 of FeS₂(100), with [031] along [010], in 29.0 Å² and 89 atoms; the film is strained by −2.7% and −2.7% in the plane and +2.9% along its normal", "values": {"electron_barrier_eV": 0.34, "hole_barrier_eV": 1.9, "work_of_separation_J_per_m2": 2.32, "shortest_distance_across_A": 2.2, "interface_dipole_eV": 0.01}, "standard_errors": {"electron_barrier_eV": 0.2, "hole_barrier_eV": 0.2, "interface_dipole_eV": 0.2}, "definitions": {"electron_barrier_eV": "The substrate's conduction edge less the Fermi level.", "hole_barrier_eV": "The Fermi level less the substrate's valence edge.", "work_of_separation_J_per_m2": "The energy to part the interface into two relaxed slabs, with the film still strained.", "shortest_distance_across_A": "The shortest distance between an atom of the substrate and one of the film.", "interface_dipole_eV": "How far joining raises the film's levels against the substrate's, from where a common vacuum level puts them.", "standard_errors": "Rough allowances for tied endings, a field in a slab, charge in r²SCAN's bands or a semimetal's gap on the k-mesh. They aren't statistical, and leave out the method's own error."}, "search": ["the learned potential PET-MAD, with D3's dispersion, relaxed 32 placings, and has a work of separation of 3.16 J/m² for this one", "FeS₂ ends, before relaxing and in one cell of its face, in S₂, Fe₂ at 0.6 Å, S₂ at 1.2 Å, S₂ at 2.7 Å", "the potential has no spin, and was given Ni in place of Co", "in the search, ferromagnetic Co kept its bulk's structure throughout"], "other_endings": [], "bonding": "shortest distance across 2.20 Å (Co–S, the film's atom first); contacts within 1.17 times their covalent radii and 0.7 Å of both atoms' shortest: Co–S 20.7 per nm² at 2.20–2.49 Å, Co–Fe 10.3 per nm² at 2.53–2.74 Å", "structure": {"cell_A": [[5.389, 0.0, 0.0], [0.0, 5.389, 0.0], [0.0, 0.0, 50.4]], "symbols": "S S Fe Fe S S S S Fe Fe S S S S Fe Fe S S S S Fe Fe S S S S Fe Fe S S S S Fe Fe S S S S Fe Fe S S S S Fe Fe S S S S Fe Fe S S Co Co Co Co Co Co Co Co Co Co Co Co Co Co Co Co Co Co Co Co Co Co Co Co Co Co Co Co Co Co Co Co Co Co Co", "substrate_atoms": 54, "positions_from_the_learned_potential_A": [[3.34, 4.75, 7.61], [4.74, 2.06, 7.61], [5.34, 0.07, 8.33], [2.74, 2.76, 8.33], [2.06, 0.66, 8.75], [0.63, 3.36, 8.75], [3.32, 3.32, 10.28], [4.77, 0.63, 10.28], [5.38, 2.69, 10.89], [2.7, 5.38, 10.89], [2.07, 2.06, 11.51], [0.63, 4.76, 11.51], [3.31, 4.77, 12.95], [4.77, 2.08, 12.95], [0.0, 0.0, 13.57], [2.69, 2.69, 13.57], [2.08, 0.62, 14.19], [0.62, 3.31, 14.19], [3.31, 3.31, 15.65], [4.77, 0.62, 15.65], [0.0, 2.69, 16.27], [2.69, 0.0, 16.27], [2.08, 2.08, 16.88], [0.62, 4.77, 16.88], [3.31, 4.77, 18.34], [4.77, 2.08, 18.34], [0.0, 0.0, 18.96], [2.69, 2.69, 18.96], [2.08, 0.62, 19.58], [0.62, 3.31, 19.58], [3.31, 3.31, 21.04], [4.77, 0.62, 21.04], [0.0, 2.69, 21.65], [2.69, 0.0, 21.65], [2.08, 2.08, 22.27], [0.62, 4.77, 22.27], [3.31, 4.77, 23.73], [4.77, 2.08, 23.73], [0.0, 0.0, 24.35], [2.69, 2.69, 24.35], [2.08, 0.62, 24.97], [0.62, 3.31, 24.97], [3.31, 3.31, 26.41], [4.77, 0.61, 26.42], [5.39, 2.69, 27.05], [2.69, 5.38, 27.03], [2.06, 2.08, 27.64], [0.62, 4.76, 27.68], [3.35, 4.71, 29.11], [4.72, 2.01, 29.08], [0.0, 0.0, 29.68], [2.71, 2.67, 29.62], [2.05, 0.73, 30.25], [0.7, 3.46, 30.49], [1.18, 5.21, 42.79], [0.64, 3.6, 40.99], [1.18, 5.21, 39.19], [0.64, 3.6, 37.38], [1.18, 5.21, 35.58], [0.64, 3.6, 33.78], [1.18, 5.21, 31.97], [2.26, 3.06, 42.79], [1.72, 1.44, 40.99], [2.26, 3.06, 39.19], [1.72, 1.44, 37.38], [2.26, 3.06, 35.58], [1.72, 1.44, 33.78], [2.26, 3.06, 31.97], [4.41, 4.13, 42.79], [3.87, 2.52, 40.99], [4.41, 4.13, 39.19], [3.87, 2.52, 37.38], [4.41, 4.13, 35.58], [3.87, 2.52, 33.78], [4.41, 4.13, 31.97], [0.1, 1.98, 42.79], [4.95, 0.36, 40.99], [0.1, 1.98, 39.19], [4.95, 0.36, 37.38], [0.1, 1.98, 35.58], [4.95, 0.36, 33.78], [0.1, 1.98, 31.97], [3.33, 0.9, 42.79], [2.79, 4.67, 40.99], [3.33, 0.9, 39.19], [2.79, 4.67, 37.38], [3.33, 0.9, 35.58], [2.79, 4.67, 33.78], [3.33, 0.9, 31.97]], "relaxed_positions_A": [[3.34, 4.75, 7.61], [4.74, 2.06, 7.61], [5.34, 0.07, 8.33], [2.74, 2.76, 8.33], [2.06, 0.66, 8.75], [0.63, 3.36, 8.75], [3.32, 3.32, 10.28], [4.77, 0.63, 10.28], [5.38, 2.69, 10.89], [2.7, 5.38, 10.89], [2.07, 2.06, 11.51], [0.63, 4.76, 11.51], [3.31, 4.77, 12.95], [4.77, 2.08, 12.95], [0.0, 0.0, 13.57], [2.69, 2.69, 13.57], [2.08, 0.62, 14.19], [0.62, 3.31, 14.19], [3.31, 3.31, 15.65], [4.77, 0.62, 15.65], [0.0, 2.69, 16.27], [2.69, 0.0, 16.27], [2.08, 2.08, 16.88], [0.62, 4.77, 16.88], [3.31, 4.77, 18.34], [4.77, 2.08, 18.34], [0.0, 0.0, 18.96], [2.69, 2.69, 18.96], [2.08, 0.62, 19.58], [0.62, 3.31, 19.58], [3.31, 3.31, 21.04], [4.77, 0.62, 21.04], [0.0, 2.69, 21.65], [2.69, 0.0, 21.65], [2.08, 2.08, 22.27], [0.62, 4.77, 22.27], [3.31, 4.77, 23.73], [4.77, 2.08, 23.73], [0.0, 0.0, 24.35], [2.69, 2.69, 24.35], [2.08, 0.62, 24.97], [0.62, 3.31, 24.97], [3.32, 3.31, 26.4], [4.77, 0.61, 26.41], [5.4, 2.67, 27.03], [2.71, 5.37, 27.03], [2.08, 2.07, 27.63], [0.63, 4.75, 27.66], [3.35, 4.72, 29.1], [4.75, 2.02, 29.07], [-0.01, -0.0, 29.73], [2.75, 2.67, 29.67], [2.05, 0.7, 30.23], [0.73, 3.41, 30.42], [1.17, 5.22, 42.83], [0.63, 3.6, 41.02], [1.17, 5.22, 39.22], [0.63, 3.6, 37.42], [1.17, 5.22, 35.62], [0.6, 3.62, 33.84], [1.14, 5.23, 32.06], [2.24, 3.07, 42.83], [1.7, 1.45, 41.02], [2.24, 3.07, 39.22], [1.7, 1.45, 37.42], [2.25, 3.07, 35.61], [1.69, 1.45, 33.82], [2.24, 3.07, 32.11], [4.4, 4.14, 42.83], [3.86, 2.53, 41.02], [4.4, 4.14, 39.22], [3.86, 2.53, 37.42], [4.4, 4.14, 35.62], [3.87, 2.53, 33.79], [4.39, 4.15, 31.97], [0.09, 1.99, 42.83], [4.94, 0.37, 41.02], [0.09, 1.99, 39.22], [4.94, 0.37, 37.42], [0.09, 1.99, 35.62], [4.93, 0.35, 33.81], [0.06, 1.97, 32.04], [3.32, 0.91, 42.83], [2.78, 4.68, 41.02], [3.32, 0.91, 39.22], [2.78, 4.68, 37.42], [3.32, 0.91, 35.61], [2.79, 4.69, 33.78], [3.36, 0.94, 31.98]], "largest_force_eV_per_A": 0.068}, "notes_on_the_results": {"known_limit": "Against measurements of liquid metals on crystals with a gap, this method's works of separation did worse than predicting no change. They are those of ideal, clean faces, and can be many times the measured ones, above all on diamond, SiC and nitrides. ", "warnings": ["The Fermi level has reached r²SCAN's own conduction band, whose carriers hold it back, so the barriers are less sure. The edges are read just behind the relaxed atoms."]}, "run_times": ["structure search with the learned potential PET-MAD and D3 (89 atoms): 223 s on 16 vCPUs (AMD EPYC).", "r²SCAN+rVV10 potentials and edges of a bulk crystal in our DFT code (12 atoms): 13 s on 16 vCPUs (AMD EPYC).", "HSE06 band edges of a bulk crystal in our DFT code (12 atoms): 9 s on 16 vCPUs (AMD EPYC).", "r²SCAN+rVV10 relaxation of a slab in our DFT code, 3 runs (35 to 89 atoms): 77 to 1,760 s each on 16 vCPUs (Intel Xeon).", "r²SCAN+rVV10 single point of a slab in our DFT code, 3 runs (35 to 89 atoms): 20 to 2,155 s each on 16 vCPUs (Intel Xeon)."]}